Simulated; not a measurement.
{"series": "Guests between the atoms in Al2SbAs (P-4m2)", "what_changes": "the guest", "about": "These values are gathered from the members' own records, and the series may have further members that aren't given here. A pair of members is compared in the methods that have both. The methods disagree on it if two put it in opposite orders, each by more than any stated margin, and it's otherwise too close to tell if one is within that margin. Signs are counted likewise. A percentage is null where the mean size is within the margin. Agreement between methods doesn't show that they're right.", "quantities": [{"quantity": "the donor level, at which it stops being positive, in eV below the conduction-band bottom", "methods_and_checks": ["Each member is one guest atom in a supercell at one k-point, corrected for the cell's size, and usually by a larger cell in r²SCAN, which in narrow gaps has four. With VASP its structures were searched for in PBEsol and relaxed in r²SCAN, with rVV10 where that is named. The hybrids HSE06 and DD-RSH-CAM, in our DFT code, start mainly from those and from each other's, and r²SCAN's levels are set against HSE06's band edges, so the three aren't independent. Spin–orbit coupling is left out. Where an element has several sites, members may be on different ones. A value that isn't settled is left out, and the members' own records have further doubts. On 104 measured levels r²SCAN was 14% of the gap off on average, which passed our mark. It missed on 3d metals on a site and in Ge. On 105 measured levels HSE06 was 13% of the gap off on average, which passed our mark. It missed on 3d metals on a site, on interstitials and in Ge. On 98 measured levels DD-RSH-CAM was 16% of the gap off on average, which passed our mark. It missed on 3d metals on a site, on interstitials, in Ge, on single acceptors, on interstitial hydrogen and on 3d metals. The tests of the method as it's run here weren't blind: the calculation, and our rules for which values count, were refined after results on those cases had been seen, though nothing was fitted to them. In earlier blind tests against measurement, all three passed our mark on hydrogen and missed it on single donors, and r²SCAN passed it on 3d metals and missed it on single acceptors. A level in the gap is never negative, so the tally of signs says nothing here."], "members": [{"member": "H", "note": "It is (+1/−1) in each method.", "r²SCAN+rVV10": 0.74, "HSE06": 0.75, "DD-RSH-CAM": 0.79}, {"member": "Li", "note": "A hydrogen-like model gives it in each method.", "r²SCAN+rVV10": 0.02, "HSE06": 0.02, "DD-RSH-CAM": 0.02}, {"member": "B", "r²SCAN+rVV10": 0.89, "HSE06": 0.76, "DD-RSH-CAM": 0.78}, {"member": "C", "note": "It was also given starting structures that our other runs suggested, which other members may have lacked. At a charge of −2 it has taken one As's site in r²SCAN+rVV10, so the atom without a site is the host's.", "r²SCAN+rVV10": 1.06, "HSE06": 1.18, "DD-RSH-CAM": 1.2}, {"member": "N", "r²SCAN+rVV10": 0.98, "HSE06": 0.99, "DD-RSH-CAM": 1.01}, {"member": "O", "note": "It has no larger supercell.", "r²SCAN+rVV10": 1.25, "HSE06": 1.16, "DD-RSH-CAM": 1.31}, {"member": "Na", "note": "A hydrogen-like model gives it in each method.", "r²SCAN+rVV10": 0.02, "HSE06": 0.02, "DD-RSH-CAM": 0.02}, {"member": "Mg", "note": "It is (+2/0) in each method. It was also given starting structures that our other runs suggested, which other members may have lacked. At a charge of 0 it has taken one Al's site in r²SCAN+rVV10, so the atom without a site is the host's.", "r²SCAN+rVV10": 0.25, "HSE06": 0.32, "DD-RSH-CAM": 0.4}, {"member": "Si", "note": "It is (+2/0) in each method.", "r²SCAN+rVV10": 0.42, "HSE06": 0.44, "DD-RSH-CAM": 0.45}, {"member": "P", "note": "It was also given starting structures that our other runs suggested, which other members may have lacked. At a charge of +3, +2 and +1 it has taken one Sb's site in r²SCAN+rVV10, so the atom without a site is the host's.", "r²SCAN+rVV10": 0.82, "HSE06": 0.83, "DD-RSH-CAM": 0.84}, {"member": "Cl", "note": "It is (+1/−1) in each method.", "r²SCAN+rVV10": 0.77, "HSE06": 0.8, "DD-RSH-CAM": 0.85}, {"member": "Ar", "note": "It is (+2/0) in each method. Its charges are probably the host's.", "r²SCAN+rVV10": 1.26, "HSE06": 1.31, "DD-RSH-CAM": 1.35}, {"member": "K", "note": "A hydrogen-like model gives it in each method.", "r²SCAN+rVV10": 0.02, "HSE06": 0.02, "DD-RSH-CAM": 0.02}, {"member": "Fe", "note": "It isn't settled in HSE06 and DD-RSH-CAM.", "r²SCAN+rVV10": 0.21}, {"member": "Ni", "note": "It isn't settled in DD-RSH-CAM.", "r²SCAN+rVV10": 1.02, "HSE06": 0.87}, {"member": "Cu", "note": "A hydrogen-like model gives it in r²SCAN+rVV10 and HSE06. A spread carrier makes it less sure in DD-RSH-CAM.", "r²SCAN+rVV10": 0.02, "HSE06": 0.02, "DD-RSH-CAM": 0.09}, {"member": "Zn", "r²SCAN+rVV10": 0.46, "HSE06": 0.46, "DD-RSH-CAM": 0.45}, {"member": "Mo", "r²SCAN+rVV10": 0.49, "HSE06": 0.51, "DD-RSH-CAM": 0.51}, {"member": "Ru", "r²SCAN+rVV10": 0.45, "HSE06": 0.58, "DD-RSH-CAM": 0.76}, {"member": "Pd", "r²SCAN+rVV10": 0.96, "HSE06": 1.1, "DD-RSH-CAM": 1.12}, {"member": "Ag", "note": "A hydrogen-like model gives it in each method.", "r²SCAN+rVV10": 0.02, "HSE06": 0.02, "DD-RSH-CAM": 0.02}, {"member": "Ta", "r²SCAN+rVV10": 0.15, "HSE06": 0.16, "DD-RSH-CAM": 0.23}, {"member": "W", "r²SCAN+rVV10": 0.43, "HSE06": 0.45, "DD-RSH-CAM": 0.5}, {"member": "Au", "note": "It is (+1/−1) in each method.", "r²SCAN+rVV10": 0.31, "HSE06": 0.25, "DD-RSH-CAM": 0.28}], "agreement": {"margin": 0.05, "all methods": {"on_each_member's_sign": {"agree": 18, "disagree": 0, "too_close_to_tell": 5}, "on_each_pair's_order": {"agree": 215, "disagree": 4, "too_close_to_tell": 34}}, "HSE06 against r²SCAN+rVV10": {"on_each_member's_sign": {"agree": 18, "disagree": 0, "too_close_to_tell": 5}, "on_each_pair's_order": {"agree": 222, "disagree": 3, "too_close_to_tell": 28}, "mean_difference": 0.00913, "mean_absolute_difference_as_percent_of_the_mean_size": 8.4, "mean_absolute_difference_in_changes_between_members_as_percent_of_their_mean_size": 15.4}, "DD-RSH-CAM against r²SCAN+rVV10": {"on_each_member's_sign": {"agree": 17, "disagree": 0, "too_close_to_tell": 5}, "on_each_pair's_order": {"agree": 198, "disagree": 3, "too_close_to_tell": 30}, "mean_difference": 0.055, "mean_absolute_difference_as_percent_of_the_mean_size": 12.8, "mean_absolute_difference_in_changes_between_members_as_percent_of_their_mean_size": 18.5}}}, {"quantity": "the acceptor level, at which it turns negative, in eV above the valence-band top", "methods_and_checks": ["Each member is one guest atom in a supercell at one k-point, corrected for the cell's size, and usually by a larger cell in r²SCAN, which in narrow gaps has four. With VASP its structures were searched for in PBEsol and relaxed in r²SCAN, with rVV10 where that is named. The hybrids HSE06 and DD-RSH-CAM, in our DFT code, start mainly from those and from each other's, and r²SCAN's levels are set against HSE06's band edges, so the three aren't independent. Spin–orbit coupling is left out. Where an element has several sites, members may be on different ones. A value that isn't settled is left out, and the members' own records have further doubts. On 104 measured levels r²SCAN was 14% of the gap off on average, which passed our mark. It missed on 3d metals on a site and in Ge. On 105 measured levels HSE06 was 13% of the gap off on average, which passed our mark. It missed on 3d metals on a site, on interstitials and in Ge. On 98 measured levels DD-RSH-CAM was 16% of the gap off on average, which passed our mark. It missed on 3d metals on a site, on interstitials, in Ge, on single acceptors, on interstitial hydrogen and on 3d metals. The tests of the method as it's run here weren't blind: the calculation, and our rules for which values count, were refined after results on those cases had been seen, though nothing was fitted to them. In earlier blind tests against measurement, all three passed our mark on hydrogen and missed it on single donors, and r²SCAN passed it on 3d metals and missed it on single acceptors. A level in the gap is never negative, so the tally of signs says nothing here."], "members": [{"member": "H", "note": "It is (+1/−1) in each method.", "r²SCAN+rVV10": 0.59, "HSE06": 0.6, "DD-RSH-CAM": 0.63}, {"member": "Li", "note": "None was found in each method."}, {"member": "B", "r²SCAN+rVV10": 1.18, "HSE06": 1.09, "DD-RSH-CAM": 1.11}, {"member": "C", "note": "It was also given starting structures that our other runs suggested, which other members may have lacked. At a charge of −2 it has taken one As's site in r²SCAN+rVV10, so the atom without a site is the host's.", "r²SCAN+rVV10": 0.99, "HSE06": 0.95, "DD-RSH-CAM": 0.97}, {"member": "N", "note": "It is (0/−2) in each method.", "r²SCAN+rVV10": 0.93, "HSE06": 0.97, "DD-RSH-CAM": 0.98}, {"member": "O", "note": "It has no larger supercell.", "r²SCAN+rVV10": 0.41, "HSE06": 0.34, "DD-RSH-CAM": 0.43}, {"member": "Na", "note": "None was found in each method."}, {"member": "Mg", "note": "None is counted, though there may be one, in each method. It was also given starting structures that our other runs suggested, which other members may have lacked. At a charge of 0 it has taken one Al's site in r²SCAN+rVV10, so the atom without a site is the host's."}, {"member": "Si", "note": "None is counted, though there may be one, in each method."}, {"member": "P", "note": "It was also given starting structures that our other runs suggested, which other members may have lacked. At a charge of +3, +2 and +1 it has taken one Sb's site in r²SCAN+rVV10, so the atom without a site is the host's.", "r²SCAN+rVV10": 0.78, "HSE06": 0.74, "DD-RSH-CAM": 0.77}, {"member": "Cl", "note": "It is (+1/−1) in each method.", "r²SCAN+rVV10": 0.56, "HSE06": 0.54, "DD-RSH-CAM": 0.57}, {"member": "Ar", "note": "None is counted, though there may be one, in each method. Its charges are probably the host's."}, {"member": "K", "note": "None was found in each method."}, {"member": "Ti", "note": "None is counted, though there may be one, in each method."}, {"member": "Cr", "note": "None is counted, though there may be one, in each method."}, {"member": "Mn", "note": "None is counted, though there may be one, in each method."}, {"member": "Fe", "note": "None was found in r²SCAN+rVV10. None is counted, though there may be one, in HSE06 and DD-RSH-CAM."}, {"member": "Co", "note": "None is counted, though there may be one, in each method."}, {"member": "Ni", "note": "None was found in r²SCAN+rVV10 and HSE06. It isn't settled in DD-RSH-CAM."}, {"member": "Cu", "note": "None was found in each method."}, {"member": "Zn", "note": "None is counted, though there may be one, in each method."}, {"member": "Mo", "note": "None is counted, though there may be one, in each method."}, {"member": "Ru", "note": "None was found in each method."}, {"member": "Pd", "note": "None is counted, though there may be one, in each method."}, {"member": "Ag", "note": "None was found in each method."}, {"member": "Ta", "note": "None was found in each method."}, {"member": "W", "note": "None is counted, though there may be one, in each method."}, {"member": "Au", "note": "It is (+1/−1) in each method.", "r²SCAN+rVV10": 1.02, "HSE06": 1.09, "DD-RSH-CAM": 1.14}], "agreement": {"margin": 0.05, "all methods": {"on_each_member's_sign": {"agree": 8, "disagree": 0}, "on_each_pair's_order": {"agree": 24, "disagree": 0, "too_close_to_tell": 4}}, "HSE06 against r²SCAN+rVV10": {"on_each_member's_sign": {"agree": 8, "disagree": 0}, "on_each_pair's_order": {"agree": 24, "disagree": 0, "too_close_to_tell": 4}, "mean_difference": -0.0175, "mean_absolute_difference_as_percent_of_the_mean_size": 5.9, "mean_absolute_difference_in_changes_between_members_as_percent_of_their_mean_size": 20.4}, "DD-RSH-CAM against r²SCAN+rVV10": {"on_each_member's_sign": {"agree": 8, "disagree": 0}, "on_each_pair's_order": {"agree": 24, "disagree": 0, "too_close_to_tell": 4}, "mean_difference": 0.0175, "mean_absolute_difference_as_percent_of_the_mean_size": 5.3, "mean_absolute_difference_in_changes_between_members_as_percent_of_their_mean_size": 20.4}}}, {"quantity": "formation energy from the elements at 0 K, with the Fermi level in mid-gap, in eV", "methods_and_checks": ["The guest comes from its element at 0 K, and any atom that it replaces returns to its own, so no compound limits their chemical potentials. The Fermi level is in the middle of HSE06's gap, and each method has its own lowest charge there. The elements have r²SCAN's structures and magnetic orders in each method, but for weak moments and moves worth under 0.05 eV, and any change that r²SCAN found in a larger supercell is added in each. Unless it's noted otherwise, the r²SCAN and rev-vdW-DF2 values are VASP's, shifted by our DFT code's difference from it on single points in r²SCAN. The HSE06 value comes from the same code and supercells as its levels, with no dispersion forces. The rev-vdW-DF2 value comes from single points in VASP on r²SCAN's structures and spins, at each charge within 0.5 eV of the lowest in r²SCAN. HSE06's and rev-vdW-DF2's formation energies haven't been checked against measurements."], "members": [{"member": "H", "r²SCAN+rVV10": 1.1, "HSE06": 1.11, "rev-vdW-DF2": 0.99}, {"member": "Li", "r²SCAN+rVV10": -0.63, "HSE06": -0.54, "rev-vdW-DF2": -0.56}, {"member": "B", "note": "The charge in mid-gap is 0 in r²SCAN+rVV10, 0 in HSE06, +1 in rev-vdW-DF2.", "r²SCAN+rVV10": 3.49, "HSE06": 3.66, "rev-vdW-DF2": 3.44}, {"member": "C", "note": "It was also given starting structures that our other runs suggested, which other members may have lacked. At a charge of −2 it has taken one As's site in r²SCAN+rVV10, so the atom without a site is the host's.", "r²SCAN+rVV10": 3.69, "HSE06": 3.94, "rev-vdW-DF2": 3.56}, {"member": "N", "r²SCAN+rVV10": 1.0, "HSE06": 1.4, "rev-vdW-DF2": 1.05}, {"member": "O", "note": "It has no larger supercell.", "r²SCAN+rVV10": -2.58, "HSE06": -2.14, "rev-vdW-DF2": -2.6}, {"member": "Na", "r²SCAN+rVV10": 0.04, "HSE06": 0.28, "rev-vdW-DF2": 0.27}, {"member": "Mg", "note": "It was also given starting structures that our other runs suggested, which other members may have lacked. At a charge of 0 it has taken one Al's site in r²SCAN+rVV10, so the atom without a site is the host's.", "r²SCAN+rVV10": 0.7, "HSE06": 0.89, "rev-vdW-DF2": 0.79}, {"member": "Si", "r²SCAN+rVV10": 2.81, "HSE06": 2.91, "rev-vdW-DF2": 2.44}, {"member": "P", "note": "The charge in mid-gap is 0 in r²SCAN+rVV10, 0 in HSE06, +1 in rev-vdW-DF2. It was also given starting structures that our other runs suggested, which other members may have lacked. At a charge of +3, +2 and +1 it has taken one Sb's site in r²SCAN+rVV10, so the atom without a site is the host's.", "r²SCAN+rVV10": 2.19, "HSE06": 2.27, "rev-vdW-DF2": 2.08}, {"member": "Cl", "r²SCAN+rVV10": 0.45, "HSE06": 0.71, "rev-vdW-DF2": 0.4}, {"member": "Ar", "note": "Its charges are probably the host's.", "r²SCAN+rVV10": 3.64, "HSE06": 3.87, "rev-vdW-DF2": 3.44}, {"member": "K", "r²SCAN+rVV10": 1.49, "HSE06": 1.82, "rev-vdW-DF2": 1.5}, {"member": "Ti", "r²SCAN+rVV10": 0.6, "rev-vdW-DF2": 1.02}, {"member": "Cr", "r²SCAN+rVV10": 1.41, "rev-vdW-DF2": 1.96}, {"member": "Mn", "note": "The charge in mid-gap is +2 in r²SCAN+rVV10, +2 in HSE06, +1 in rev-vdW-DF2. HSE06's value rests on elemental Mn, and a hybrid is poorly suited to a magnetic metal.", "r²SCAN+rVV10": 1.21, "HSE06": 0.74, "rev-vdW-DF2": 1.69}, {"member": "Fe", "r²SCAN+rVV10": 1.7, "rev-vdW-DF2": 1.91}, {"member": "Co", "r²SCAN+rVV10": 1.21, "rev-vdW-DF2": 1.59}, {"member": "Ni", "note": "HSE06's value rests on elemental Ni, and a hybrid is poorly suited to a magnetic metal.", "r²SCAN+rVV10": 1.19, "HSE06": 0.89, "rev-vdW-DF2": 1.08}, {"member": "Cu", "r²SCAN+rVV10": 1.17, "HSE06": 1.0, "rev-vdW-DF2": 1.16}, {"member": "Zn", "r²SCAN+rVV10": 1.68, "HSE06": 1.7, "rev-vdW-DF2": 1.54}, {"member": "Mo", "note": "HSE06's value rests on elemental Mo, and a hybrid is poorly suited to a metal with partly filled d bands.", "r²SCAN+rVV10": 2.36, "HSE06": 2.28, "rev-vdW-DF2": 2.48}, {"member": "Ru", "note": "HSE06's value rests on elemental Ru, and a hybrid is poorly suited to a metal with partly filled d bands.", "r²SCAN+rVV10": 1.7, "HSE06": 1.32, "rev-vdW-DF2": 1.86}, {"member": "Pd", "note": "HSE06's value rests on elemental Pd, and a hybrid is poorly suited to a metal with partly filled d bands.", "r²SCAN+rVV10": 0.52, "HSE06": 0.07, "rev-vdW-DF2": 0.53}, {"member": "Ag", "r²SCAN+rVV10": 1.24, "HSE06": 1.19, "rev-vdW-DF2": 1.21}, {"member": "Ta", "note": "The charge in mid-gap is +2 in r²SCAN+rVV10, +2 in HSE06, +1 in rev-vdW-DF2. HSE06's value rests on elemental Ta, and a hybrid is poorly suited to a metal with partly filled d bands.", "r²SCAN+rVV10": 2.77, "HSE06": 2.81, "rev-vdW-DF2": 3.06}, {"member": "W", "note": "HSE06's value rests on elemental W, and a hybrid is poorly suited to a metal with partly filled d bands.", "r²SCAN+rVV10": 3.64, "HSE06": 3.66, "rev-vdW-DF2": 3.67}, {"member": "Au", "r²SCAN+rVV10": 1.54, "HSE06": 1.53, "rev-vdW-DF2": 1.54}], "agreement": {"margin": 0.1, "all methods": {"on_each_member's_sign": {"agree": 26, "disagree": 0, "too_close_to_tell": 2}, "on_each_pair's_order": {"agree": 321, "disagree": 23, "too_close_to_tell": 34}}, "rev-vdW-DF2 against r²SCAN+rVV10": {"on_each_member's_sign": {"agree": 27, "disagree": 0, "too_close_to_tell": 1}, "on_each_pair's_order": {"agree": 335, "disagree": 5, "too_close_to_tell": 38}, "mean_difference": 0.0632, "mean_absolute_difference_as_percent_of_the_mean_size": 9.3, "mean_absolute_difference_in_changes_between_members_as_percent_of_their_mean_size": 16.1}, "HSE06 against r²SCAN+rVV10": {"on_each_member's_sign": {"agree": 22, "disagree": 0, "too_close_to_tell": 2}, "on_each_pair's_order": {"agree": 244, "disagree": 10, "too_close_to_tell": 22}, "mean_difference": 0.04, "mean_absolute_difference_as_percent_of_the_mean_size": 11.2, "mean_absolute_difference_in_changes_between_members_as_percent_of_their_mean_size": 17.6}}}, {"quantity": "its charge with the Fermi level in mid-gap", "methods_and_checks": ["Each member is one guest atom in a supercell at one k-point, corrected for the cell's size, and usually by a larger cell in r²SCAN, which in narrow gaps has four. With VASP its structures were searched for in PBEsol and relaxed in r²SCAN, with rVV10 where that is named. The hybrids HSE06 and DD-RSH-CAM, in our DFT code, start mainly from those and from each other's, and r²SCAN's levels are set against HSE06's band edges, so the three aren't independent. Spin–orbit coupling is left out. Where an element has several sites, members may be on different ones. A value that isn't settled is left out, and the members' own records have further doubts. On 104 measured levels r²SCAN was 14% of the gap off on average, which passed our mark. It missed on 3d metals on a site and in Ge. On 105 measured levels HSE06 was 13% of the gap off on average, which passed our mark. It missed on 3d metals on a site, on interstitials and in Ge. On 98 measured levels DD-RSH-CAM was 16% of the gap off on average, which passed our mark. It missed on 3d metals on a site, on interstitials, in Ge, on single acceptors, on interstitial hydrogen and on 3d metals. The tests of the method as it's run here weren't blind: the calculation, and our rules for which values count, were refined after results on those cases had been seen, though nothing was fitted to them. In earlier blind tests against measurement, all three passed our mark on hydrogen and missed it on single donors, and r²SCAN passed it on 3d metals and missed it on single acceptors. In the tallies, a charge of 0 or two equal charges count as too close to tell."], "members": [{"member": "H", "r²SCAN+rVV10": -1.0, "HSE06": -1.0, "DD-RSH-CAM": -1.0}, {"member": "Li", "r²SCAN+rVV10": 1.0, "HSE06": 1.0, "DD-RSH-CAM": 1.0}, {"member": "B", "r²SCAN+rVV10": 0.0, "HSE06": 0.0, "DD-RSH-CAM": 0.0}, {"member": "C", "note": "It was also given starting structures that our other runs suggested, which other members may have lacked. At a charge of −2 it has taken one As's site in r²SCAN+rVV10, so the atom without a site is the host's.", "r²SCAN+rVV10": 0.0, "HSE06": 0.0, "DD-RSH-CAM": 0.0}, {"member": "N", "r²SCAN+rVV10": 0.0, "HSE06": 0.0, "DD-RSH-CAM": 0.0}, {"member": "O", "note": "It has no larger supercell.", "r²SCAN+rVV10": -1.0, "HSE06": -1.0, "DD-RSH-CAM": -1.0}, {"member": "Na", "r²SCAN+rVV10": 1.0, "HSE06": 1.0, "DD-RSH-CAM": 1.0}, {"member": "Mg", "note": "It was also given starting structures that our other runs suggested, which other members may have lacked. At a charge of 0 it has taken one Al's site in r²SCAN+rVV10, so the atom without a site is the host's.", "r²SCAN+rVV10": 2.0, "HSE06": 2.0, "DD-RSH-CAM": 2.0}, {"member": "Si", "r²SCAN+rVV10": 2.0, "HSE06": 2.0, "DD-RSH-CAM": 2.0}, {"member": "P", "note": "It was also given starting structures that our other runs suggested, which other members may have lacked. At a charge of +3, +2 and +1 it has taken one Sb's site in r²SCAN+rVV10, so the atom without a site is the host's.", "r²SCAN+rVV10": 0.0, "HSE06": 0.0, "DD-RSH-CAM": 0.0}, {"member": "Cl", "r²SCAN+rVV10": -1.0, "HSE06": -1.0, "DD-RSH-CAM": -1.0}, {"member": "Ar", "note": "Its charges are probably the host's.", "r²SCAN+rVV10": 0.0, "HSE06": 0.0, "DD-RSH-CAM": 0.0}, {"member": "K", "r²SCAN+rVV10": 1.0, "HSE06": 1.0, "DD-RSH-CAM": 1.0}, {"member": "Ti", "r²SCAN+rVV10": 1.0}, {"member": "Cr", "r²SCAN+rVV10": 1.0}, {"member": "Mn", "r²SCAN+rVV10": 2.0, "HSE06": 2.0, "DD-RSH-CAM": 2.0}, {"member": "Fe", "r²SCAN+rVV10": 1.0, "DD-RSH-CAM": 2.0}, {"member": "Co", "r²SCAN+rVV10": 1.0}, {"member": "Ni", "r²SCAN+rVV10": 0.0, "HSE06": 0.0}, {"member": "Cu", "r²SCAN+rVV10": 1.0, "HSE06": 1.0, "DD-RSH-CAM": 1.0}, {"member": "Zn", "r²SCAN+rVV10": 1.0, "HSE06": 1.0, "DD-RSH-CAM": 1.0}, {"member": "Mo", "r²SCAN+rVV10": 1.0, "HSE06": 1.0, "DD-RSH-CAM": 1.0}, {"member": "Ru", "r²SCAN+rVV10": 1.0, "HSE06": 1.0, "DD-RSH-CAM": 0.0}, {"member": "Pd", "r²SCAN+rVV10": 0.0, "HSE06": 0.0, "DD-RSH-CAM": 0.0}, {"member": "Ag", "r²SCAN+rVV10": 1.0, "HSE06": 1.0, "DD-RSH-CAM": 1.0}, {"member": "Ta", "r²SCAN+rVV10": 2.0, "HSE06": 2.0, "DD-RSH-CAM": 2.0}, {"member": "W", "r²SCAN+rVV10": 1.0, "HSE06": 1.0, "DD-RSH-CAM": 1.0}, {"member": "Au", "r²SCAN+rVV10": 1.0, "HSE06": 1.0, "DD-RSH-CAM": 1.0}], "agreement": {"all methods": {"on_each_member's_sign": {"agree": 17, "disagree": 0, "too_close_to_tell": 8}, "on_each_pair's_order": {"agree": 204, "disagree": 0, "too_close_to_tell": 95}}, "HSE06 against r²SCAN+rVV10": {"on_each_member's_sign": {"agree": 17, "disagree": 0, "too_close_to_tell": 7}, "on_each_pair's_order": {"agree": 201, "disagree": 0, "too_close_to_tell": 75}, "mean_difference": 0.0, "mean_absolute_difference_as_percent_of_the_mean_size": 0.0, "mean_absolute_difference_in_changes_between_members_as_percent_of_their_mean_size": 0.0}, "DD-RSH-CAM against r²SCAN+rVV10": {"on_each_member's_sign": {"agree": 17, "disagree": 0, "too_close_to_tell": 7}, "on_each_pair's_order": {"agree": 187, "disagree": 0, "too_close_to_tell": 89}, "mean_difference": 0.0, "mean_absolute_difference_as_percent_of_the_mean_size": 9.1, "mean_absolute_difference_in_changes_between_members_as_percent_of_their_mean_size": 16.5}}}, {"quantity": "the distance from the guest to its nearest atom at that charge, in Å", "methods_and_checks": ["It is VASP's, in the first supercell, after a search in PBEsol, and wasn't checked against measurement. Each functional relaxes from the last one's structure, and stops once it's predicted to gain under 8 meV more (16 in r²SCAN, after its first step), so distances may be a few hundredths of an Å off its own minimum, or still the last one's."], "members": [{"member": "H", "r²SCAN+rVV10": 1.77}, {"member": "Li", "r²SCAN+rVV10": 2.74}, {"member": "B", "r²SCAN+rVV10": 1.92}, {"member": "C", "note": "It was also given starting structures that our other runs suggested, which other members may have lacked. At a charge of −2 it has taken one As's site in r²SCAN+rVV10, so the atom without a site is the host's.", "r²SCAN+rVV10": 1.84}, {"member": "N", "r²SCAN+rVV10": 1.81}, {"member": "O", "note": "It has no larger supercell.", "r²SCAN+rVV10": 1.83}, {"member": "Na", "r²SCAN+rVV10": 2.78}, {"member": "Mg", "note": "It was also given starting structures that our other runs suggested, which other members may have lacked. At a charge of 0 it has taken one Al's site in r²SCAN+rVV10, so the atom without a site is the host's.", "r²SCAN+rVV10": 2.81}, {"member": "Si", "r²SCAN+rVV10": 2.79}, {"member": "P", "note": "It was also given starting structures that our other runs suggested, which other members may have lacked. At a charge of +3, +2 and +1 it has taken one Sb's site in r²SCAN+rVV10, so the atom without a site is the host's.", "r²SCAN+rVV10": 2.25}, {"member": "Cl", "r²SCAN+rVV10": 2.44}, {"member": "Ar", "note": "Its charges are probably the host's.", "r²SCAN+rVV10": 2.74}, {"member": "K", "r²SCAN+rVV10": 2.83}, {"member": "Ti", "r²SCAN+rVV10": 2.74}, {"member": "Cr", "r²SCAN+rVV10": 2.75}, {"member": "Mn", "r²SCAN+rVV10": 2.78}, {"member": "Fe", "r²SCAN+rVV10": 2.65}, {"member": "Co", "r²SCAN+rVV10": 2.65}, {"member": "Ni", "r²SCAN+rVV10": 2.41}, {"member": "Cu", "r²SCAN+rVV10": 2.47}, {"member": "Zn", "r²SCAN+rVV10": 2.74}, {"member": "Mo", "r²SCAN+rVV10": 2.66}, {"member": "Ru", "r²SCAN+rVV10": 2.62}, {"member": "Pd", "r²SCAN+rVV10": 2.51}, {"member": "Ag", "r²SCAN+rVV10": 2.71}, {"member": "Ta", "r²SCAN+rVV10": 2.77}, {"member": "W", "r²SCAN+rVV10": 2.65}, {"member": "Au", "r²SCAN+rVV10": 2.59}]}]}